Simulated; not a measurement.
{"material": "Cmcm MgTi₂O₅(001) on F-43m SiC(110)", "family": "junctions of semiconductors and insulators", "design": {"substrate": "SiC", "film": "MgTi2O5", "fit": 1}, "method": "One abrupt interface between two stoichiometric slabs in vacuum, at 0 K, with the film strained to the substrate. Each crystal was relaxed beforehand in r²SCAN+rVV10 in VASP. The learned potential PET-MAD ranked its faces and endings, and with D3 chose the arrangement, and but for a ferromagnet set the film's thinning and inner displacements and each slab's far face, which DFT holds as they are. r²SCAN+rVV10 in our DFT code (PAW, 480 eV, dipole correction) relaxed up to 6 Å on each side of the interface, and the same atoms of each slab alone, for up to three pairs of endings. The values are those of the pair with the highest work of separation less what its two cuts cost in the potential. Band edges are those of the unstrained bulk crystals in HSE06, plus any spin–orbit shift from r²SCAN in VASP, lined up by the atoms' potentials in each slab's middle, and followed to the interface along any field there.", "check_against_measurements": {"summary": "The valence offsets were compared with published measurements on 103 pairs, whatever face was measured, and the conduction offsets on 40, many of them derived from measured gaps. They were 0.91 and 0.93 eV off (root mean square). Half of the valence offsets were within 0.38 eV, but 19 missed by over 1 eV, and the worst by 3.9 eV. Sorted afterwards, those with a face that is said to be made neutral by a partly filled plane, or with a warning of a field, did no better than predicting no change, and those with a gap of over 6 eV were about 1.2 eV off. The work and the dipole are unchecked. About a fifth of the library was added after this comparison: most of its magnets, ordered alloys and semimetals, every crystal of over 24 atoms, and those with Pr, Nd or a noble gas.", "properties": {"valence offset": {"bar": "missed, with a mean error in a change of 0.92 eV, against a bar of 0.35 and 1.76 for predicting no change", "least_change_taken_as_resolved": "0.95 eV"}, "conduction offset": {"bar": "missed, with a mean error in a change of 0.70 eV, against a bar of 0.35 and 1.42 for predicting no change", "least_change_taken_as_resolved": "0.95 eV"}}}, "known_limit": "Where a line on other endings gives only their values, their warnings weren't printed. Such an ending may have a field, charge in its bands, next to no gap or rearranged atoms, as about half of those in a test of junctions did. Our DFT code often warns that a k-mesh, which is shifted off Γ, lacks the crystal's symmetry. For 107 bulk crystals with that warning, the HSE06 gaps were within 0.1 eV of VASP's. Its effect on the slabs is untested.", "warnings": ["Nothing tests whether the two crystals would react, or whether this interface could be grown. Other faces, endings or oxygen contents can give very different values."], "caution": "Some of these results are doubtful; see the notes after them.", "substrate": {"formula": "SiC", "space_group": "F-43m", "lattice_lengths_A": [4.35, 4.35, 4.35], "face": "(110)", "cells_in_the_ending": 1, "outer_planes_before_relaxing": "SiC, SiC at 1.5 Å", "hse06_gap_eV": 2.22, "spin_orbit_coupling_included": false, "bare_ionisation_energy_eV": 6.72, "bare_electron_affinity_eV": 4.5}, "film": {"formula": "MgTi2O5", "space_group": "Cmcm", "lattice_lengths_A": [3.732, 9.705, 9.969], "face": "(001)", "cells_in_the_ending": 1, "outer_planes_before_relaxing": "O, TiO at 0.5 Å, TiO at 1.8 Å, O at 2.3 Å", "hse06_gap_eV": 4.45, "spin_orbit_coupling_included": false, "bare_ionisation_energy_eV": 8.22, "bare_electron_affinity_eV": 3.77}, "fit": "3 cells of MgTi₂O₅(001) on 4 of SiC(110), with [110] along [1-1-2], in 53.5 Å² and 192 atoms; the film is strained by +3.5% and −4.8% in the plane and +0.9% along its normal", "values": {"valence_offset_eV": -2.0, "conduction_offset_eV": 0.23, "work_of_separation_J_per_m2": 1.77, "shortest_distance_across_A": 1.46, "interface_dipole_eV": -0.5, "alignment": "straddling (type I), with the lower conduction edge in SiC and the higher valence edge in SiC"}, "standard_errors": {}, "definitions": {"valence_offset_eV": "The film's valence edge less the substrate's.", "conduction_offset_eV": "The film's conduction edge less the substrate's.", "work_of_separation_J_per_m2": "The energy to part the interface into two relaxed slabs, with the film still strained.", "shortest_distance_across_A": "The shortest distance between an atom of the substrate and one of the film.", "interface_dipole_eV": "How far joining raises the film's levels against the substrate's, from where a common vacuum level puts them."}, "search": ["the learned potential PET-MAD, with D3's dispersion, relaxed 32 placings of 2 pairs of endings, and has a work of separation of 1.80 J/m² for this one", "SiC ends, before relaxing and in one cell of its face, in SiC, SiC at 1.5 Å", "MgTi₂O₅ ends, before relaxing and in one cell of its face, in O, TiO at 0.5 Å, TiO at 1.8 Å, O at 2.3 Å"], "other_endings": ["in the same DFT with MgTi₂O₅ ending in MgO, O at 1.4 Å, TiO at 1.8 Å, which ranks 0.15 J/m² behind: valence offset −2.07 eV, conduction offset +0.15 eV, dipole −2.28 eV and work of separation 1.62 J/m²"], "bonding": "shortest distance across 1.46 Å (O–C, the film's atom first); contacts within 1.17 times their covalent radii and 0.7 Å of both atoms' shortest: O–C 1.9 per nm² at 1.46 Å, O–Si 5.6 per nm² at 1.67–1.69 Å, Ti–C 5.6 per nm² at 2.12–2.27 Å, Ti–Si 1.9 per nm² at 2.38 Å", "structure": {"cell_A": [[3.076, 4.35, 0.0], [-9.228, 4.35, 0.0], [0.0, 0.0, 50.4]], "symbols": "Si C Si C Si C Si C Si C Si C Si C Si C Si C Si C Si C Si C Si C Si C Si C Si C Si C Si C Si C Si C Si C Si C Si C Si C Si C Si C Si C Si C Si C Si C Si C Si C Si C Si C Si C Si C Si C Si C Si C Si C Si C Si C Si C Si C Si C Si C Si C Si C Mg O O Ti O O Ti O Mg O O Ti O O Ti O Mg O O Ti O O Ti O Mg O O Ti O O Ti O Mg O O Ti O O Ti O Mg O O Ti O O Ti O Mg O O Ti O O Ti O Mg O O Ti O O Ti O Mg O O Ti O O Ti O Mg O O Ti O O Ti O Mg O O Ti O O Ti O Mg O O Ti O O Ti O", "substrate_atoms": 96, "positions_from_the_learned_potential_A": [[-4.62, 6.3, 6.91], [-6.15, 5.48, 6.67], [-6.15, 4.35, 8.14], [-4.62, 7.64, 8.18], [-4.62, 6.52, 9.75], [-6.15, 5.43, 9.73], [-6.15, 4.35, 11.27], [-4.62, 7.62, 11.27], [-4.61, 6.53, 12.8], [-6.15, 5.44, 12.8], [-6.15, 4.35, 14.34], [-4.61, 7.61, 14.34], [-4.61, 6.53, 15.88], [-6.15, 5.44, 15.88], [-6.15, 4.35, 17.42], [-4.61, 7.61, 17.42], [-4.61, 6.52, 18.95], [-6.16, 5.44, 18.94], [-6.15, 4.35, 20.45], [-4.62, 7.62, 20.49], [-4.6, 6.53, 22.0], [-6.16, 5.51, 21.93], [-6.18, 4.47, 23.42], [-4.6, 7.66, 23.53], [-1.54, 6.3, 6.91], [-3.08, 5.48, 6.67], [-3.08, 4.35, 8.14], [-4.62, 3.29, 8.18], [-1.54, 6.52, 9.75], [-3.08, 5.43, 9.73], [-3.08, 4.35, 11.27], [-4.62, 3.27, 11.27], [-4.61, 2.18, 12.8], [-3.08, 5.44, 12.8], [-3.08, 4.35, 14.34], [-4.61, 3.26, 14.34], [-4.61, 2.18, 15.88], [-3.08, 5.44, 15.88], [-3.08, 4.35, 17.42], [-4.61, 3.26, 17.42], [-4.61, 2.18, 18.96], [-3.08, 5.44, 18.96], [-3.07, 4.36, 20.52], [-4.61, 3.27, 20.5], [-4.62, 2.22, 22.08], [-3.07, 5.47, 22.07], [-3.01, 4.32, 23.59], [-4.69, 3.43, 23.54], [-7.69, 6.3, 6.91], [-0.0, 1.13, 6.67], [-0.0, 0.0, 8.14], [1.54, 3.29, 8.18], [-7.69, 6.52, 9.75], [-0.0, 1.08, 9.73], [-0.0, 0.0, 11.27], [1.54, 3.27, 11.27], [-7.69, 6.53, 12.8], [-0.0, 1.09, 12.8], [-9.23, 4.35, 14.34], [1.54, 3.26, 14.34], [1.54, 2.18, 15.88], [0.0, 1.09, 15.88], [0.0, 0.0, 17.42], [1.54, 3.26, 17.42], [1.53, 2.18, 18.94], [-0.01, 1.08, 18.95], [3.05, 4.33, 20.49], [1.51, 3.26, 20.47], [1.5, 2.16, 21.99], [-0.01, 1.04, 22.04], [2.99, 4.25, 23.55], [1.52, 3.14, 23.54], [-1.54, 1.95, 6.91], [-0.0, 5.48, 6.67], [-0.0, 4.35, 8.14], [-1.54, 3.29, 8.18], [-1.54, 2.17, 9.75], [-0.0, 5.43, 9.73], [-0.0, 4.35, 11.27], [-1.54, 3.27, 11.27], [-1.54, 2.18, 12.8], [-0.0, 5.44, 12.8], [0.0, 4.35, 14.34], [-1.54, 3.26, 14.34], [-1.54, 2.18, 15.88], [0.0, 5.44, 15.88], [0.0, 4.35, 17.42], [-1.54, 3.26, 17.42], [-1.54, 2.18, 18.96], [0.0, 5.45, 18.94], [-0.02, 4.36, 20.47], [-1.54, 3.26, 20.49], [-1.54, 2.15, 22.06], [-0.01, 5.47, 22.0], [0.0, 4.17, 23.35], [-1.55, 3.27, 23.5], [-3.48, 2.6, 43.56], [-5.11, 3.63, 43.73], [-2.17, 3.53, 42.48], [-5.86, 3.09, 42.03], [-1.29, 6.33, 41.83], [-4.33, 4.17, 40.68], [-2.82, 3.07, 40.57], [-3.45, 6.97, 40.15], [-5.34, 3.47, 38.77], [-3.53, 2.57, 38.77], [-3.48, 7.0, 37.4], [-2.84, 3.05, 36.94], [-4.37, 4.14, 36.88], [-1.26, 6.35, 35.64], [-5.87, 3.1, 35.58], [-2.15, 3.49, 35.12], [-3.37, 2.67, 33.74], [-5.18, 3.58, 33.74], [-2.16, 3.49, 32.37], [-5.87, 3.1, 31.91], [-1.26, 6.35, 31.85], [-4.37, 4.14, 30.61], [-2.84, 3.05, 30.55], [-3.48, 7.0, 30.09], [-5.49, 3.5, 28.65], [-3.68, 2.57, 28.75], [-3.4, 6.8, 27.2], [-2.9, 3.08, 27.14], [-4.54, 4.1, 26.7], [-3.61, 2.24, 25.53], [-5.46, 2.84, 25.41], [-2.54, 5.18, 25.0], [1.65, 4.05, 43.56], [0.02, 5.08, 43.73], [-0.12, 0.63, 42.48], [-0.74, 4.54, 42.03], [0.76, 3.43, 41.83], [-2.28, 1.27, 40.68], [2.31, 4.52, 40.57], [-1.4, 4.07, 40.15], [-0.21, 4.92, 38.77], [1.6, 4.02, 38.77], [-1.42, 4.1, 37.4], [2.29, 4.5, 36.94], [-2.32, 1.24, 36.88], [0.79, 3.45, 35.64], [-0.74, 4.55, 35.58], [-0.1, 0.59, 35.12], [1.76, 4.12, 33.74], [-0.05, 5.03, 33.74], [-0.11, 0.59, 32.37], [-0.74, 4.55, 31.91], [0.79, 3.45, 31.85], [-2.32, 1.24, 30.61], [2.29, 4.5, 30.55], [-1.43, 4.1, 30.09], [-0.18, 4.87, 28.76], [1.67, 3.95, 28.7], [-1.51, 4.2, 27.33], [2.38, 4.55, 26.96], [-2.08, 1.41, 27.15], [0.74, 3.58, 26.03], [-0.66, 4.78, 25.67], [-0.06, 0.77, 24.98], [-5.53, 5.5, 43.56], [-7.16, 6.53, 43.73], [-4.22, 6.43, 42.48], [-7.91, 5.99, 42.03], [-6.42, 4.88, 41.83], [-6.38, 7.07, 40.68], [-4.87, 5.97, 40.57], [0.65, 1.17, 40.15], [-7.39, 6.37, 38.77], [-5.58, 5.47, 38.77], [0.63, 1.2, 37.4], [-4.89, 5.95, 36.94], [-6.42, 7.04, 36.88], [-6.39, 4.9, 35.64], [-7.92, 6.0, 35.58], [-4.21, 6.39, 35.12], [-5.42, 5.57, 33.74], [-7.23, 6.48, 33.74], [-4.21, 6.39, 32.37], [-7.92, 6.0, 31.91], [-6.39, 4.9, 31.85], [-6.42, 7.04, 30.61], [-4.89, 5.95, 30.55], [0.62, 1.2, 30.09], [-7.36, 6.32, 28.73], [-5.54, 5.52, 28.59], [-8.4, 5.44, 27.26], [-4.86, 5.97, 26.66], [-6.36, 7.06, 26.64], [-6.26, 5.16, 24.96], [1.39, 1.97, 25.46], [-4.23, 7.01, 24.8]], "relaxed_positions_A": [[-4.62, 6.3, 6.91], [-6.15, 5.48, 6.67], [-6.15, 4.35, 8.14], [-4.62, 7.64, 8.18], [-4.62, 6.52, 9.75], [-6.15, 5.43, 9.73], [-6.15, 4.35, 11.27], [-4.62, 7.62, 11.27], [-4.61, 6.53, 12.8], [-6.15, 5.44, 12.8], [-6.15, 4.35, 14.34], [-4.61, 7.61, 14.34], [-4.61, 6.53, 15.88], [-6.15, 5.44, 15.88], [-6.15, 4.35, 17.42], [-4.61, 7.61, 17.42], [-4.61, 6.53, 18.96], [-6.15, 5.44, 18.94], [-6.14, 4.34, 20.46], [-4.61, 7.62, 20.49], [-4.6, 6.51, 22.01], [-6.15, 5.47, 21.95], [-6.16, 4.42, 23.42], [-4.6, 7.66, 23.53], [-1.54, 6.3, 6.91], [-3.08, 5.48, 6.67], [-3.08, 4.35, 8.14], [-4.62, 3.29, 8.18], [-1.54, 6.52, 9.75], [-3.08, 5.43, 9.73], [-3.08, 4.35, 11.27], [-4.62, 3.27, 11.27], [-4.61, 2.18, 12.8], [-3.08, 5.44, 12.8], [-3.08, 4.35, 14.34], [-4.61, 3.26, 14.34], [-4.61, 2.18, 15.88], [-3.08, 5.44, 15.88], [-3.08, 4.35, 17.42], [-4.61, 3.26, 17.42], [-4.61, 2.17, 18.96], [-3.08, 5.43, 18.97], [-3.07, 4.34, 20.51], [-4.61, 3.25, 20.51], [-4.62, 2.18, 22.08], [-3.08, 5.43, 22.07], [-3.1, 4.28, 23.56], [-4.7, 3.33, 23.58], [-7.69, 6.3, 6.91], [-0.0, 1.13, 6.67], [-0.0, 0.0, 8.14], [1.54, 3.29, 8.18], [-7.69, 6.52, 9.75], [-0.0, 1.08, 9.73], [-0.0, 0.0, 11.27], [1.54, 3.27, 11.27], [-7.69, 6.53, 12.8], [0.0, 1.09, 12.8], [-9.23, 4.35, 14.34], [1.54, 3.26, 14.34], [1.54, 2.18, 15.88], [0.0, 1.09, 15.88], [0.0, 0.0, 17.42], [1.54, 3.26, 17.42], [1.53, 2.18, 18.96], [-0.0, 1.09, 18.96], [3.06, 4.35, 20.5], [1.52, 3.26, 20.49], [1.53, 2.16, 22.02], [-0.01, 1.06, 22.07], [3.01, 4.26, 23.57], [1.56, 3.14, 23.58], [-1.54, 1.95, 6.91], [-0.0, 5.48, 6.67], [-0.0, 4.35, 8.14], [-1.54, 3.29, 8.18], [-1.54, 2.17, 9.75], [-0.0, 5.43, 9.73], [-0.0, 4.35, 11.27], [-1.54, 3.27, 11.27], [-1.54, 2.18, 12.8], [0.0, 5.44, 12.8], [0.0, 4.35, 14.34], [-1.54, 3.26, 14.34], [-1.54, 2.18, 15.88], [0.0, 5.44, 15.88], [0.0, 4.35, 17.42], [-1.54, 3.26, 17.42], [-1.54, 2.18, 18.97], [0.0, 5.45, 18.95], [0.0, 4.37, 20.48], [-1.52, 3.27, 20.52], [-1.51, 2.21, 22.11], [0.03, 5.48, 22.02], [0.11, 4.28, 23.43], [-1.52, 3.31, 23.63], [-3.6, 2.41, 43.63], [-5.23, 3.44, 43.79], [-2.29, 3.34, 42.55], [-5.98, 2.9, 42.1], [-1.41, 6.14, 41.9], [-4.45, 3.98, 40.74], [-2.94, 2.88, 40.64], [-3.57, 6.78, 40.22], [-5.46, 3.28, 38.84], [-3.65, 2.38, 38.84], [-3.6, 6.81, 37.47], [-2.96, 2.86, 37.01], [-4.49, 3.95, 36.95], [-1.38, 6.16, 35.7], [-5.99, 2.91, 35.65], [-2.28, 3.3, 35.19], [-3.49, 2.48, 33.81], [-5.3, 3.39, 33.81], [-2.28, 3.3, 32.44], [-5.99, 2.91, 31.98], [-1.38, 6.16, 31.92], [-4.49, 3.95, 30.68], [-2.96, 2.86, 30.61], [-3.6, 6.81, 30.16], [-5.64, 3.33, 28.72], [-3.81, 2.37, 28.82], [-3.48, 6.67, 27.16], [-3.0, 2.91, 27.26], [-4.63, 4.01, 26.73], [-3.84, 1.84, 25.83], [-5.41, 2.73, 25.52], [-2.89, 5.1, 25.02], [1.53, 3.86, 43.63], [-0.1, 4.89, 43.79], [-0.24, 0.44, 42.55], [-0.86, 4.35, 42.1], [0.64, 3.24, 41.9], [-2.4, 1.08, 40.74], [2.19, 4.33, 40.64], [-1.52, 3.88, 40.22], [-0.33, 4.73, 38.84], [1.47, 3.83, 38.84], [-1.55, 3.91, 37.47], [2.17, 4.31, 37.01], [-2.44, 1.05, 36.95], [0.67, 3.26, 35.7], [-0.86, 4.36, 35.65], [-0.22, 0.4, 35.19], [1.64, 3.93, 33.81], [-0.17, 4.84, 33.81], [-0.23, 0.4, 32.44], [-0.87, 4.36, 31.98], [0.67, 3.26, 31.92], [-2.44, 1.05, 30.68], [2.17, 4.31, 30.61], [-1.55, 3.91, 30.16], [-0.31, 4.67, 28.76], [1.57, 3.8, 28.74], [-1.69, 4.15, 27.39], [2.35, 4.47, 27.04], [-1.84, 1.52, 27.3], [0.59, 3.51, 26.08], [-1.11, 4.27, 25.48], [-0.06, 0.75, 25.01], [-5.65, 5.31, 43.63], [-7.28, 6.34, 43.79], [-4.34, 6.24, 42.55], [-8.03, 5.8, 42.1], [-6.54, 4.69, 41.9], [-6.51, 6.88, 40.74], [-4.99, 5.78, 40.64], [0.53, 0.98, 40.22], [-7.51, 6.18, 38.84], [-5.7, 5.28, 38.84], [0.5, 1.01, 37.47], [-5.01, 5.76, 37.01], [-6.54, 6.85, 36.95], [-6.51, 4.71, 35.7], [-8.04, 5.81, 35.65], [-4.33, 6.2, 35.19], [-5.54, 5.38, 33.81], [-7.35, 6.29, 33.81], [-4.33, 6.2, 32.44], [-8.04, 5.81, 31.98], [-6.51, 4.71, 31.92], [-6.54, 6.85, 30.68], [-5.01, 5.76, 30.61], [0.5, 1.01, 30.16], [-7.41, 6.15, 28.8], [-5.67, 5.29, 28.85], [-8.37, 5.24, 27.3], [-4.86, 5.91, 26.35], [-6.37, 6.93, 26.7], [-6.24, 5.19, 24.91], [1.36, 1.97, 25.51], [-4.28, 7.08, 24.83]], "largest_force_eV_per_A": 0.045}, "notes_on_the_results": {"warnings": ["The interface has rearranged, moving an atom of O in MgTi₂O₅ by 1.9 Å. The work includes that, and another search could end elsewhere."]}, "run_times": ["structure search with the learned potential PET-MAD and D3 (192 atoms): 712 s on 16 vCPUs (AMD EPYC).", "r²SCAN+rVV10 potentials and edges of a bulk crystal in our DFT code, 2 runs (2 to 16 atoms): 6 to 15 s each on 16 vCPUs (Intel Xeon).", "HSE06 band edges of a bulk crystal in our DFT code, 2 runs (2 to 16 atoms): 8 to 21 s each on 16 vCPUs (Intel Xeon).", "r²SCAN+rVV10 relaxation of a slab in our DFT code, 5 runs (96 to 192 atoms): 44 to 937 s each on 16 vCPUs (AMD EPYC, Intel Xeon).", "r²SCAN+rVV10 single point of a slab in our DFT code, 5 runs (96 to 192 atoms): 24 to 131 s each on 16 vCPUs (AMD EPYC)."]}